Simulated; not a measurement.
{"step": "AlH(CH3)F* → Al(CH3)F* + H*", "face": "Al₃Ti(110)", "method": "r²SCAN+rVV10 single points in two plane-wave PAW programs, our DFT code and VASP 6.6.1 (at 600 eV, mostly on its GW or hard potentials, with real-space projectors and from a rough start in RPBE), on a saddle and the minima on its two sides, as rev-vdW-DF2 made them from a learned potential's path. They share the slab of 84 atoms, the k-mesh and the smearing. Both values are without spin, so that they can be compared. rev-vdW-DF2 found no moment at the saddle, though r²SCAN may have a lower, magnetic state. The minima needn't be the lowest states of the reactants and products, and a star marks what is adsorbed. This tests the programs, and says nothing of the functional's own error.", "bonded": {"before": "Al to 4 Al and 1 Ti; F to 1 Al; H to 1 Al", "top": "Al to 4 Al and 1 Ti; F to 1 Al; H to 1 Al", "after": "Al to 4 Al and 1 Ti; F to 1 Al; H to 2 Al"}, "top_above_the_minimum_before_it_eV": {"our DFT code": 0.387, "VASP": 0.39, "difference": "0.003 eV, 0.8% of their mean size"}, "top_above_the_minimum_after_it_eV": {"our DFT code": 0.119, "VASP": 0.122, "difference": "0.003 eV, 2.5% of their mean size"}, "run_times": ["r²SCAN+rVV10 single point on a slab in our DFT code, with a search for lower electronic states, 3 runs (91 atoms): 107 to 196 s each on 16 vCPUs (AMD EPYC, Intel Xeon)."]}